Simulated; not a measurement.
{"formula": "GeTaF7", "space_group": "P2_1", "property": "infrared spectrum", "method": {"name": "r²SCAN+rVV10, from the harmonic vibrations at Γ and the Born charges, with the response to a field in r²SCAN", "program": "dft", "known_error": "In our tests of r²SCAN on 200 measured infrared and Raman lines of 41 crystals, half of the frequencies were within 1.6% and nine in ten within 7%, soft ones worst, but no intensity was compared with a measurement."}, "notes": ["By symmetry, the optical modes are 26A + 25B, seen in both Raman and infrared spectra.", "Only a few kinds of bond are examined in naming a mode's motion, so it may also stretch others.", "The lines are at their harmonic, transverse frequencies. Stability away from Γ wasn't calculated. Intensities are areas, averaged over directions and for a mole of the formula as it's written. A relative one has the largest as 100. Brackets give the direction of the field that is absorbed. Only the main shares of the kinetic energy are given.", "The values leave out spin–orbit coupling.", "The remaining notes are on the crystal's structure and ground state.", "The gap of a halide in r²SCAN+rVV10 is typically 25 to 35% too narrow, by our tests."], "caution": "Some of these results are doubtful; see the notes after them.", "structure": {"cell": {"a": 4.871, "b": 7.359, "c": 6.556, "beta": 93.13}, "sites": [["Ge", "2a", 0.0981, 0, 0.1735], ["Ta", "2a", 0.4568, 0.4606, 0.2991], ["F", "2a", 0.1553, 0.4478, 0.4634], ["F", "2a", 0.1969, 0.6088, 0.137], ["F", "2a", 0.2188, 0.2554, 0.1529], ["F", "2a", 0.306, 0.7593, 0.6815], ["F", "2a", 0.3282, 0.1691, 0.6996], ["F", "2a", 0.3783, 0.9759, 0.403], ["F", "2a", 0.3959, 0.9479, -0.0052]], "relaxed_in": "r²SCAN+rVV10", "starting_structure": "a guess, made by putting other elements into another crystal's structure, and relaxing or resizing it with learned potentials"}, "values": {"infrared_active_lines": 51, "strongest_line_cm-1": 465, "its_intensity_km_per_mol": 454, "total_intensity_km_per_mol": 3493, "highest_polar_longitudinal_frequency_cm-1": 708, "lines": [{"frequency_cm-1": 34, "symmetry": "B (⊥ b)", "relative_intensity": 0, "raman_active": true, "kinetic_energy": "F 98%"}, {"frequency_cm-1": 40, "symmetry": "A (∥ b)", "relative_intensity": 0, "raman_active": true, "kinetic_energy": "F 46%, Ta 45%"}, {"frequency_cm-1": 48, "symmetry": "A (∥ b)", "relative_intensity": 2, "raman_active": true, "kinetic_energy": "Ta 40%, F 40%, Ge 19%"}, {"frequency_cm-1": 75, "symmetry": "B (⊥ b)", "relative_intensity": 3, "raman_active": true, "kinetic_energy": "F 72%, Ge 17%"}, {"frequency_cm-1": 83, "symmetry": "A (∥ b)", "relative_intensity": 2, "raman_active": true, "kinetic_energy": "F 60%, Ge 32%"}, {"frequency_cm-1": 87, "symmetry": "A (∥ b)", "relative_intensity": 2, "raman_active": true, "kinetic_energy": "F 86%"}, {"frequency_cm-1": 94, "symmetry": "B (⊥ b)", "relative_intensity": 3, "raman_active": true, "kinetic_energy": "Ta 50%, Ge 25%, F 25%"}, {"frequency_cm-1": 100, "symmetry": "B (⊥ b)", "relative_intensity": 19, "raman_active": true, "kinetic_energy": "F 75%, Ge 21%"}, {"frequency_cm-1": 109, "symmetry": "A (∥ b)", "relative_intensity": 0, "raman_active": true, "kinetic_energy": "F 73%, Ge 26%"}, {"frequency_cm-1": 117, "symmetry": "A (∥ b)", "relative_intensity": 3, "raman_active": true, "kinetic_energy": "F 66%, Ge 19%"}, {"frequency_cm-1": 140, "symmetry": "B (⊥ b)", "relative_intensity": 40, "raman_active": true, "kinetic_energy": "F 73%, Ge 27%"}, {"frequency_cm-1": 145, "symmetry": "A (∥ b)", "relative_intensity": 0, "raman_active": true, "kinetic_energy": "F 72%, Ge 28%"}, {"frequency_cm-1": 147, "symmetry": "B (⊥ b)", "relative_intensity": 9, "raman_active": true, "kinetic_energy": "F 58%, Ge 38%"}, {"frequency_cm-1": 153, "symmetry": "A (∥ b)", "relative_intensity": 0, "raman_active": true, "kinetic_energy": "F 77%, Ge 20%"}, {"frequency_cm-1": 155, "symmetry": "B (⊥ b)", "relative_intensity": 16, "raman_active": true, "kinetic_energy": "F 76%, Ge 20%"}, {"frequency_cm-1": 164, "symmetry": "B (⊥ b)", "relative_intensity": 60, "raman_active": true, "kinetic_energy": "F 71%, Ge 24%"}, {"frequency_cm-1": 189, "symmetry": "A (∥ b)", "relative_intensity": 23, "raman_active": true, "kinetic_energy": "F 58%, Ta 25%, Ge 17%"}, {"frequency_cm-1": 192, "symmetry": "A (∥ b)", "relative_intensity": 12, "raman_active": true, "kinetic_energy": "Ge 46%, F 45%"}, {"frequency_cm-1": 209, "symmetry": "B (⊥ b)", "relative_intensity": 4, "raman_active": true, "kinetic_energy": "F 43%, Ge 29%, Ta 27%"}, {"frequency_cm-1": 219, "symmetry": "A (∥ b)", "relative_intensity": 23, "raman_active": true, "kinetic_energy": "F 72%, Ge 15%"}, {"frequency_cm-1": 223, "symmetry": "B (⊥ b)", "relative_intensity": 22, "raman_active": true, "kinetic_energy": "F 74%, Ta 19%"}, {"frequency_cm-1": 234, "symmetry": "A (∥ b)", "relative_intensity": 19, "raman_active": true, "kinetic_energy": "F 71%, Ta 17%"}, {"frequency_cm-1": 234, "symmetry": "B (⊥ b)", "relative_intensity": 9, "raman_active": true, "kinetic_energy": "F 90%"}, {"frequency_cm-1": 247, "symmetry": "A (∥ b)", "relative_intensity": 0, "raman_active": true, "kinetic_energy": "F 79%, Ta 15%"}, {"frequency_cm-1": 255, "symmetry": "B (⊥ b)", "relative_intensity": 8, "raman_active": true, "kinetic_energy": "F 72%, Ta 17%"}, {"frequency_cm-1": 269, "symmetry": "A (∥ b)", "relative_intensity": 2, "raman_active": true, "kinetic_energy": "F 95%"}, {"frequency_cm-1": 272, "symmetry": "A (∥ b)", "relative_intensity": 4, "raman_active": true, "kinetic_energy": "F 95%"}, {"frequency_cm-1": 274, "symmetry": "B (⊥ b)", "relative_intensity": 43, "raman_active": true, "kinetic_energy": "F 79%, Ge 17%"}, {"frequency_cm-1": 295, "symmetry": "A (∥ b)", "relative_intensity": 2, "raman_active": true, "kinetic_energy": "F 95%"}, {"frequency_cm-1": 300, "symmetry": "B (⊥ b)", "relative_intensity": 2, "raman_active": true, "kinetic_energy": "F 88%"}, {"frequency_cm-1": 309, "symmetry": "B (⊥ b)", "relative_intensity": 1, "raman_active": true, "kinetic_energy": "F 87%"}, {"frequency_cm-1": 313, "symmetry": "A (∥ b)", "relative_intensity": 3, "raman_active": true, "kinetic_energy": "F 86%"}, {"frequency_cm-1": 325, "symmetry": "A (∥ b)", "relative_intensity": 6, "raman_active": true, "kinetic_energy": "F 93%"}, {"frequency_cm-1": 328, "symmetry": "B (⊥ b)", "relative_intensity": 8, "raman_active": true, "kinetic_energy": "F 95%"}, {"frequency_cm-1": 351, "symmetry": "B (⊥ b)", "relative_intensity": 0, "raman_active": true, "kinetic_energy": "F 98%"}, {"frequency_cm-1": 362, "symmetry": "B (⊥ b)", "relative_intensity": 4, "raman_active": true, "kinetic_energy": "F 99%"}, {"frequency_cm-1": 367, "symmetry": "A (∥ b)", "relative_intensity": 4, "raman_active": true, "kinetic_energy": "F 97%"}, {"frequency_cm-1": 384, "symmetry": "A (∥ b)", "relative_intensity": 17, "raman_active": true, "kinetic_energy": "F 99%"}, {"frequency_cm-1": 387, "symmetry": "B (⊥ b)", "relative_intensity": 53, "raman_active": true, "kinetic_energy": "F 99%", "motion": "stretches Ta–F and Ge–F"}, {"frequency_cm-1": 411, "symmetry": "A (∥ b)", "relative_intensity": 11, "raman_active": true, "kinetic_energy": "F 99%", "motion": "stretches Ta–F and Ge–F"}, {"frequency_cm-1": 415, "symmetry": "B (⊥ b)", "relative_intensity": 32, "raman_active": true, "kinetic_energy": "F 97%", "motion": "stretches Ta–F and Ge–F"}, {"frequency_cm-1": 446, "symmetry": "A (∥ b)", "relative_intensity": 14, "raman_active": true, "kinetic_energy": "F 97%", "motion": "stretches Ta–F and Ge–F"}, {"frequency_cm-1": 465, "symmetry": "B (⊥ b)", "relative_intensity": 100, "raman_active": true, "kinetic_energy": "F 96%", "motion": "stretches Ta–F and Ge–F"}, {"frequency_cm-1": 516, "symmetry": "B (⊥ b)", "relative_intensity": 41, "raman_active": true, "kinetic_energy": "F 92%", "motion": "stretches Ta–F"}, {"frequency_cm-1": 533, "symmetry": "A (∥ b)", "relative_intensity": 4, "raman_active": true, "kinetic_energy": "F 89%", "motion": "stretches Ta–F"}, {"frequency_cm-1": 615, "symmetry": "A (∥ b)", "relative_intensity": 14, "raman_active": true, "kinetic_energy": "F 88%", "motion": "stretches Ta–F"}, {"frequency_cm-1": 635, "symmetry": "B (⊥ b)", "relative_intensity": 46, "raman_active": true, "kinetic_energy": "F 87%", "motion": "stretches Ta–F"}, {"frequency_cm-1": 643, "symmetry": "A (∥ b)", "relative_intensity": 49, "raman_active": true, "kinetic_energy": "F 89%", "motion": "stretches Ta–F"}, {"frequency_cm-1": 654, "symmetry": "B (⊥ b)", "relative_intensity": 18, "raman_active": true, "kinetic_energy": "F 90%", "motion": "stretches Ta–F"}, {"frequency_cm-1": 694, "symmetry": "A (∥ b)", "relative_intensity": 3, "raman_active": true, "kinetic_energy": "F 99%", "motion": "stretches Ta–F"}, {"frequency_cm-1": 695, "symmetry": "B (⊥ b)", "relative_intensity": 5, "raman_active": true, "kinetic_energy": "F 97%", "motion": "stretches Ta–F"}]}, "ground_state": {"method": "r²SCAN+rVV10", "program": "dft", "energy_above_hull_meV_per_atom": 0, "magnetic_order": "none"}, "notes_on_the_results": {"notes": ["The Born charges, as means over directions and each element's atoms, are 3.10 for Ge, 5.53 for Ta and −1.23 for F. A line's dipole needn't follow from the mean Born charges, since their principal values run from −3.20 to −0.46 for F.", "In this method a strain lowers the structure's energy, so it is mechanically unstable, and these values are for it undistorted."]}, "run_times": {"this_property": ["r²SCAN+rVV10 finite-difference Γ-point phonons with their ground state (18 atoms, 45 k-points): 3.1 min on 16 vCPUs (AMD EPYC).", "r²SCAN DFPT permittivity and Born charges with their ground state (18 atoms, 45 k-points, further k-points of its own for the field's response): 13 s on 16 vCPUs (AMD EPYC).", "Together these used 54 vCPU-minutes."]}}